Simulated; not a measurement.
{"material": "P6₃/mmc Zr(10-10) on Imma Zn₂SnO₄(101) [spinel (111)]", "family": "metals on semiconductors and insulators", "design": {"substrate": "Zn2SnO4", "film": "Zr", "fit": 1}, "method": "One abrupt interface between two stoichiometric slabs in vacuum, at 0 K, with the film strained to the substrate. Indices are on the axes of each space group's standard setting. Each crystal was relaxed beforehand in r²SCAN+rVV10 in VASP. The learned potential PET-MAD ranked its faces and endings, and with D3 chose the arrangement, and but for magnetic metals and some other magnets set the film's thinning and inner displacements and each slab's far face, which DFT holds as they are. r²SCAN+rVV10 in our DFT code (PAW, 480 eV, dipole correction) relaxed up to 6 Å on each side of the interface, and the same atoms of each slab alone, for up to three pairs of endings. The values are those of the pair with the highest work of separation less the cost of its two cuts, which is the potential's less what the bare slabs gain in DFT. Band edges are those of the unstrained bulk crystals in HSE06, plus any spin–orbit shift from r²SCAN in VASP, lined up by the atoms' potentials in each slab's middle, and followed to the interface along any field there.", "check_against_measurements": {"summary": "The barriers were compared with published measurements on 249 pairs, whatever face was measured and with a pair's two barriers related by its measured gap, and were 0.45 eV off for electrons and 0.53 for holes (root mean square), with the largest misses on wide gaps. Their differences between two substrates under one metal beat predicting none, though for electrons only narrowly without the gaps of over 5 eV, but those between two metals on one substrate didn't: they were 0.44 eV off against 0.38, though 70% of those measured at 0.2 eV or more had the right sign. The works were compared with those of 62 pairs, mostly from liquid drops on ceramics or glass and then raised by 28% (the median by which the solid metals' calculated surface energies exceed their liquids' measured surface tensions), and were 0.76 J/m² too high on average, most of all on nitrides, SiC and diamond, and their differences were worse than predicting none (1.04 against 0.54 J/m²). The dipole is unchecked. Where two metals' barriers were calculated to differ by 0.65 eV or more, the measured difference was typically a third of that, so a ranking of metals is the calculation's, and may not hold in real contacts. The 25 electron barriers that were calculated at 0.6 eV or less, with 1.5 eV or more for holes, were 0.5 eV too low on average. About a fifth of the library was added after this comparison: most of its magnets, ordered alloys and semimetals, every crystal of over 24 atoms, and those with Pr, Nd or a noble gas. Eleven electron barriers with those metals, seven of them Cr's, were then 0.77 eV off, or 0.43 without Cr on BN, which was 2.2 eV too low. Three more were stopped unfinished.", "properties": {"electron barrier": {"bar": "missed, with an error in a change of substrate of 0.63 eV, against a bar of 0.40 and 1.31 for predicting no change", "least_change_taken_as_resolved": "0.65 eV"}, "hole barrier": {"bar": "missed, with an error in a change of substrate of 0.80 eV, against a bar of 0.40 and 1.71 for predicting no change", "least_change_taken_as_resolved": "0.8 eV"}}, "failed": {"a barrier's change between two metals on one substrate": "an error of 0.44 eV, against a bar of 0.40 and 0.38 for predicting no change", "work of separation": "an error in a change of 1.04 J/m², against a bar of 0.45 and 0.54 for predicting no change"}}, "known_limit": "Against measurements of liquid metals on crystals with a gap, this method's works of separation did worse than predicting no change. They are those of ideal, clean faces, and can be many times the measured ones, above all on diamond, SiC and nitrides. Our DFT code often warns that a k-mesh, which is shifted off Γ, lacks the crystal's symmetry. For 107 bulk crystals with that warning, the HSE06 gaps were within 0.1 eV of VASP's. Its effect on the slabs is untested.", "warnings": ["Zn₂SnO₄ is a small ordered cell, which stands for a crystal whose mixed atoms are usually disordered. Its gap and band edges may differ from a random one's by a few tenths of an eV.", "Nothing tests how far the two crystals would react in time, or whether this interface could be grown. Other faces, endings or oxygen contents can give very different values."], "caution": "Some of these results are doubtful; see the notes after them.", "substrate": {"formula": "Zn2SnO4", "space_group": "Imma", "lattice_lengths_A": [5.984, 6.236, 8.66], "face": "(101)", "cells_in_the_ending": 2, "outer_planes_before_relaxing": "Zn, Zn₂ at 0.7 Å, O₈ at 1.3 Å, Zn₂Sn₄ at 2.5 Å", "on_the_relaxed_bare_face": "each element's outermost atom lies at a depth of 0.0 Å for Zn, 0.3 Å for O and 1.5 Å for Sn", "hse06_gap_eV": 2.82, "r2scan_rvv10_gap_without_spin_orbit_coupling_eV": 1.53, "spin_orbit_coupling_included": true, "bare_ionisation_energy_eV": 7.36, "bare_electron_affinity_eV": 4.54}, "film": {"formula": "Zr", "space_group": "P6_3/mmc", "lattice_lengths_A": [3.236, 3.236, 5.14], "face": "(10-10)", "cells_in_the_ending": 1, "outer_planes_before_relaxing": "Zr, Zr at 0.9 Å, Zr at 2.8 Å", "note": "The lattice lengths are the unstrained crystal's, and the bare levels the strained film's.", "bare_work_function_eV": 3.86}, "fit": "4 cells of Zr(10-10) on 2 of Zn₂SnO₄(101), with [1-213] along [1-1-1], in 65.6 Å² and 180 atoms; the film is strained by +2.4% and −3.7% in the plane and +0.9% along its normal", "values": {"electron_barrier_eV": -0.5, "hole_barrier_eV": 3.31, "work_of_separation_J_per_m2": 3.21, "shortest_distance_across_A": 2.14, "interface_dipole_eV": -0.19}, "standard_errors": {"electron_barrier_eV": 0.5, "hole_barrier_eV": 0.5, "interface_dipole_eV": 0.5}, "definitions": {"electron_barrier_eV": "The substrate's conduction edge less the Fermi level.", "hole_barrier_eV": "The Fermi level less the substrate's valence edge.", "work_of_separation_J_per_m2": "The energy to part the interface into two relaxed slabs, with the film still strained.", "shortest_distance_across_A": "The shortest distance between an atom of the substrate and one of the film.", "interface_dipole_eV": "How far joining raises the film's levels against the substrate's, from where a common vacuum level puts them.", "standard_errors": "Rough allowances for tied endings, a field in a slab, charge in r²SCAN's bands or a semimetal's gap on the k-mesh. They aren't statistical, and leave out the method's own error."}, "search": ["the learned potential PET-MAD, with D3's dispersion, relaxed 32 placings, and has a work of separation of 3.18 J/m² for this one", "Zn₂SnO₄(101) is made neutral by a partly filled outer plane, and ends, before relaxing and in 2 cells of its face, in Zn, Zn₂ at 0.7 Å, O₈ at 1.3 Å, Zn₂Sn₄ at 2.5 Å", "Zr ends, before relaxing and in one cell of its face, in Zr, Zr at 0.9 Å, Zr at 2.8 Å", "Zn₂SnO₄'s indices are on its ordered cell's axes, and its (101) is the (111) face of its parent spinel"], "other_endings": [], "bonding": "shortest distance across 2.14 Å (Zr–O, the film's atom first); contacts within 1.17 times their covalent radii and 0.7 Å of both atoms' shortest: Zr–O 10.7 per nm² at 2.14–2.40 Å, Zr–Zn 10.7 per nm² at 2.76–3.03 Å", "structure": {"cell_A": [[-2.939, 5.365, 0.0], [-9.296, -5.365, 0.0], [0.0, 0.0, 51.2]], "symbols": "Zn Zn Zn O O O O O O O O Zn Sn Sn Zn Sn Sn O O O O O O O O Zn Zn Zn Zn Zn Zn O O O O O O O O Zn Sn Sn Zn Sn Sn O O O O O O O O Zn Zn Zn Zn Zn Zn O O O O O O O O Zn Sn Sn Zn Sn Sn O O O O O O O O Zn Zn Zn Zn Zn Zn O O O O O O O O Zn Sn Sn Zn Sn Sn O O O O O O O O Zn Zn Zn Zn Zn Zn O O O O O O O O Zn Sn Sn Zn Sn Sn O O O O O O O O Zn Zn Zn Zr Zr Zr Zr Zr Zr Zr Zr Zr Zr Zr Zr Zr Zr Zr Zr Zr Zr Zr Zr Zr Zr Zr Zr Zr Zr Zr Zr Zr Zr Zr Zr Zr Zr Zr Zr Zr Zr Zr Zr", "substrate_atoms": 140, "positions_from_the_learned_potential_A": [[-8.64, -0.34, 6.9], [-8.95, -3.84, 7.73], [-5.72, 1.66, 7.71], [-1.22, 0.62, 7.96], [-8.89, -1.94, 7.81], [-7.39, 0.72, 7.78], [-5.74, 3.48, 7.9], [-10.18, 0.59, 7.79], [-4.17, 0.65, 7.92], [-2.55, 3.33, 7.99], [-5.85, -1.99, 8.05], [-7.27, -1.12, 9.24], [-8.78, 1.63, 9.07], [-10.42, -1.15, 9.09], [-4.16, 4.21, 8.88], [-2.67, 1.54, 8.99], [-4.25, -1.08, 8.99], [-8.86, -0.19, 10.13], [-2.79, -0.18, 10.2], [-10.46, -2.86, 10.24], [-7.3, 2.49, 10.22], [-7.28, -2.9, 10.25], [-11.84, -0.32, 10.25], [-4.04, 2.52, 10.21], [-5.73, -0.32, 10.27], [-8.88, -3.86, 10.88], [-5.61, 1.56, 10.84], [-5.78, -1.98, 11.53], [-2.7, 3.38, 11.49], [-8.97, -0.12, 12.22], [-2.85, -0.12, 12.22], [-10.57, -1.11, 12.82], [-8.87, 1.76, 12.82], [-4.45, -1.11, 12.82], [-2.76, 1.76, 12.82], [-7.32, -1.1, 12.83], [-4.14, 4.26, 12.83], [-8.91, -3.78, 12.84], [-5.74, 1.59, 12.84], [-7.31, 2.52, 13.98], [-5.84, -0.16, 13.98], [-7.43, -2.85, 13.98], [-10.49, -2.85, 13.98], [-11.96, -0.16, 13.98], [-4.25, 2.52, 13.98], [-5.95, -1.91, 15.13], [-2.77, 3.45, 15.13], [-10.48, 0.78, 15.14], [-4.37, 0.78, 15.14], [-7.23, 0.78, 15.14], [-8.93, -2.08, 15.14], [-1.11, 0.78, 15.14], [-5.75, 3.28, 15.14], [-8.84, -0.2, 15.75], [-2.72, -0.2, 15.75], [-5.85, 1.65, 16.45], [-9.03, -3.71, 16.45], [-6.04, -1.86, 17.14], [-2.86, 3.51, 17.14], [-7.64, -2.84, 17.75], [-5.95, 0.02, 17.75], [-4.47, 2.52, 17.75], [-12.06, 0.02, 17.75], [-7.33, 2.53, 17.75], [-10.51, -2.84, 17.75], [-8.93, -0.15, 17.76], [-2.81, -0.15, 17.76], [-4.38, 0.79, 18.91], [-5.85, 3.47, 18.91], [-7.44, 0.79, 18.91], [-10.5, 0.79, 18.91], [-9.03, -1.9, 18.91], [-1.33, 0.79, 18.91], [-5.96, 1.72, 20.05], [-9.14, -3.65, 20.05], [-7.56, -0.96, 20.06], [-4.38, 4.41, 20.06], [-4.3, -0.95, 20.07], [-8.94, 1.55, 20.07], [-10.42, -0.95, 20.07], [-2.82, 1.55, 20.07], [-5.91, -1.94, 20.67], [-2.73, 3.43, 20.67], [-2.92, -0.08, 21.37], [-9.04, -0.08, 21.37], [-6.05, 1.77, 22.06], [-9.23, -3.59, 22.06], [-7.66, 0.79, 22.67], [-3.02, -1.71, 22.67], [-1.54, 0.79, 22.67], [-9.14, -1.71, 22.67], [-4.4, 0.8, 22.68], [-10.52, 0.8, 22.68], [-6.0, -1.88, 22.68], [-2.82, 3.48, 22.68], [-4.4, 4.42, 23.83], [-2.93, 1.73, 23.83], [-4.52, -0.95, 23.83], [-7.58, -0.95, 23.83], [-9.04, 1.73, 23.83], [-10.63, -0.95, 23.83], [-3.03, -0.02, 24.98], [-9.15, -0.02, 24.98], [-7.57, 2.67, 24.98], [-10.75, -2.69, 24.98], [-4.32, 2.68, 24.99], [-6.01, -0.18, 24.99], [-7.49, -2.69, 24.99], [-12.13, -0.18, 24.99], [-5.92, 1.7, 25.47], [-9.1, -3.67, 25.54], [-2.91, 3.53, 26.27], [-6.19, -1.78, 26.23], [-3.1, 0.04, 26.94], [-9.24, 0.01, 26.96], [-4.75, -0.9, 27.52], [-3.02, 1.89, 27.64], [-10.76, -1.06, 27.69], [-6.24, -3.45, 27.53], [-4.36, 4.44, 27.58], [-7.61, -0.94, 27.66], [-5.96, 1.74, 27.53], [-9.19, -3.59, 27.66], [-1.5, 2.53, 28.77], [-12.17, -0.03, 28.73], [-4.55, 2.7, 28.73], [-7.53, 2.66, 28.35], [-6.09, 0.03, 28.73], [-7.67, -2.69, 28.78], [-3.05, 3.58, 29.93], [-6.1, -1.72, 29.89], [-4.65, 0.98, 29.95], [-10.65, 0.86, 29.86], [-1.15, 0.96, 30.07], [-3.12, -1.79, 29.74], [-7.54, 1.0, 29.79], [-8.63, -2.06, 30.57], [-2.83, -0.07, 30.79], [-9.02, 0.15, 30.86], [-7.33, 2.63, 31.02], [-2.23, 1.31, 44.3], [-8.46, -4.07, 43.33], [-10.72, -2.72, 41.6], [-7.66, -2.72, 40.6], [-2.22, 1.3, 38.8], [-8.46, -4.06, 37.79], [-10.72, -2.7, 36.01], [-7.74, -2.7, 34.76], [-2.17, 1.28, 33.32], [-8.65, -3.94, 31.77], [-3.82, -1.38, 44.3], [-3.69, 3.98, 43.33], [-3.02, -0.04, 41.6], [-12.19, -0.03, 40.6], [-3.81, -1.38, 38.8], [-3.69, 3.99, 37.79], [-3.02, -0.04, 36.04], [-12.17, -0.04, 34.84], [-3.74, -1.38, 33.34], [-3.47, 3.8, 32.02], [-8.34, 1.31, 44.3], [-5.28, 1.29, 43.33], [-7.54, 2.65, 41.6], [-4.48, 2.65, 40.6], [-8.34, 1.3, 38.8], [-5.28, 1.3, 37.79], [-7.55, 2.63, 36.04], [-4.45, 2.61, 34.92], [-8.34, 1.32, 33.34], [-5.07, 1.19, 32.07], [-9.93, -1.38, 44.3], [-6.87, -1.39, 43.33], [-9.13, -0.04, 41.6], [-6.07, -0.03, 40.6], [-9.93, -1.38, 38.8], [-6.87, -1.38, 37.79], [-9.14, -0.04, 36.01], [-6.07, -0.07, 34.9], [-9.94, -1.31, 33.24], [-6.86, -1.46, 31.94]], "relaxed_positions_A": [[-8.64, -0.34, 6.9], [-8.95, -3.84, 7.73], [-5.72, 1.66, 7.71], [-1.22, 0.62, 7.96], [-8.89, -1.94, 7.81], [-7.39, 0.72, 7.78], [-5.74, 3.48, 7.9], [-10.18, 0.59, 7.79], [-4.17, 0.65, 7.92], [-2.55, 3.33, 7.99], [-5.85, -1.99, 8.05], [-7.27, -1.12, 9.24], [-8.78, 1.63, 9.07], [-10.42, -1.15, 9.09], [-4.16, 4.21, 8.88], [-2.67, 1.54, 8.99], [-4.25, -1.08, 8.99], [-8.86, -0.19, 10.13], [-2.79, -0.18, 10.2], [-10.46, -2.86, 10.24], [-7.3, 2.49, 10.22], [-7.28, -2.9, 10.25], [-11.84, -0.32, 10.25], [-4.04, 2.52, 10.21], [-5.73, -0.32, 10.27], [-8.88, -3.86, 10.88], [-5.61, 1.56, 10.84], [-5.78, -1.98, 11.53], [-2.7, 3.38, 11.49], [-8.97, -0.12, 12.22], [-2.85, -0.12, 12.22], [-10.57, -1.11, 12.82], [-8.87, 1.76, 12.82], [-4.45, -1.11, 12.82], [-2.76, 1.76, 12.82], [-7.32, -1.1, 12.83], [-4.14, 4.26, 12.83], [-8.91, -3.78, 12.84], [-5.74, 1.59, 12.84], [-7.31, 2.52, 13.98], [-5.84, -0.16, 13.98], [-7.43, -2.85, 13.98], [-10.49, -2.85, 13.98], [-11.96, -0.16, 13.98], [-4.25, 2.52, 13.98], [-5.95, -1.91, 15.13], [-2.77, 3.45, 15.13], [-10.48, 0.78, 15.14], [-4.37, 0.78, 15.14], [-7.23, 0.78, 15.14], [-8.93, -2.08, 15.14], [-1.11, 0.78, 15.14], [-5.75, 3.28, 15.14], [-8.84, -0.2, 15.75], [-2.72, -0.2, 15.75], [-5.85, 1.65, 16.45], [-9.03, -3.71, 16.45], [-6.04, -1.86, 17.14], [-2.86, 3.51, 17.14], [-7.64, -2.84, 17.75], [-5.95, 0.02, 17.75], [-4.47, 2.52, 17.75], [-12.06, 0.02, 17.75], [-7.33, 2.53, 17.75], [-10.51, -2.84, 17.75], [-8.93, -0.15, 17.76], [-2.81, -0.15, 17.76], [-4.38, 0.79, 18.91], [-5.85, 3.47, 18.91], [-7.44, 0.79, 18.91], [-10.5, 0.79, 18.91], [-9.03, -1.9, 18.91], [-1.33, 0.79, 18.91], [-5.96, 1.72, 20.05], [-9.14, -3.65, 20.05], [-7.56, -0.96, 20.06], [-4.38, 4.41, 20.06], [-4.3, -0.95, 20.07], [-8.94, 1.55, 20.07], [-10.42, -0.95, 20.07], [-2.82, 1.55, 20.07], [-5.91, -1.94, 20.67], [-2.73, 3.43, 20.67], [-2.92, -0.08, 21.37], [-9.04, -0.08, 21.37], [-6.05, 1.77, 22.06], [-9.23, -3.59, 22.06], [-7.66, 0.79, 22.67], [-3.02, -1.71, 22.67], [-1.54, 0.79, 22.67], [-9.14, -1.71, 22.67], [-4.4, 0.8, 22.68], [-10.52, 0.8, 22.68], [-6.0, -1.88, 22.68], [-2.82, 3.48, 22.68], [-4.4, 4.42, 23.83], [-2.93, 1.73, 23.83], [-4.52, -0.95, 23.83], [-7.58, -0.95, 23.83], [-9.04, 1.73, 23.83], [-10.63, -0.95, 23.83], [-3.03, -0.02, 24.98], [-9.15, -0.02, 24.98], [-7.57, 2.67, 24.98], [-10.75, -2.69, 24.98], [-4.32, 2.68, 24.99], [-6.01, -0.18, 24.99], [-7.49, -2.69, 24.99], [-12.13, -0.18, 24.99], [-5.92, 1.7, 25.51], [-9.1, -3.66, 25.58], [-2.91, 3.52, 26.28], [-6.19, -1.78, 26.25], [-3.09, 0.02, 26.96], [-9.22, 0.01, 26.97], [-4.75, -0.9, 27.53], [-3.03, 1.88, 27.64], [-10.76, -1.07, 27.68], [-6.23, -3.45, 27.55], [-4.35, 4.44, 27.59], [-7.6, -0.95, 27.67], [-5.96, 1.74, 27.55], [-9.17, -3.6, 27.65], [-1.5, 2.52, 28.77], [-12.15, -0.03, 28.73], [-4.54, 2.7, 28.74], [-7.52, 2.67, 28.38], [-6.09, 0.03, 28.75], [-7.66, -2.7, 28.8], [-3.03, 3.57, 29.92], [-6.1, -1.71, 29.9], [-4.65, 0.99, 29.96], [-10.67, 0.85, 29.87], [-1.13, 0.96, 30.04], [-3.1, -1.77, 29.76], [-7.52, 1.02, 29.81], [-8.61, -2.08, 30.57], [-2.79, -0.04, 30.85], [-9.07, 0.22, 30.91], [-7.36, 2.69, 31.03], [-2.27, 1.32, 44.32], [-8.5, -4.06, 43.34], [-10.76, -2.71, 41.62], [-7.7, -2.71, 40.61], [-2.26, 1.31, 38.82], [-8.5, -4.05, 37.8], [-10.77, -2.67, 36.06], [-7.74, -2.71, 34.72], [-2.24, 1.3, 33.42], [-8.83, -3.91, 31.77], [-3.86, -1.37, 44.32], [-3.74, 3.99, 43.34], [-3.06, -0.03, 41.62], [-12.23, -0.02, 40.61], [-3.85, -1.37, 38.82], [-3.73, 3.99, 37.8], [-3.06, -0.01, 36.08], [-12.23, -0.03, 34.82], [-3.77, -1.37, 33.38], [-3.43, 3.73, 32.01], [-8.38, 1.32, 44.32], [-5.32, 1.3, 43.34], [-7.58, 2.66, 41.62], [-4.53, 2.66, 40.61], [-8.38, 1.31, 38.82], [-5.32, 1.31, 37.8], [-7.61, 2.66, 36.09], [-4.53, 2.64, 34.95], [-8.34, 1.35, 33.38], [-5.09, 1.22, 32.06], [-9.97, -1.37, 44.32], [-6.91, -1.38, 43.34], [-9.17, -0.03, 41.62], [-6.11, -0.02, 40.61], [-9.97, -1.37, 38.82], [-6.91, -1.37, 37.8], [-9.19, -0.01, 36.04], [-6.11, -0.05, 34.84], [-9.94, -1.28, 33.29], [-6.91, -1.41, 31.94]], "largest_force_eV_per_A": 0.059}, "notes_on_the_results": {"warnings": ["Zn₂SnO₄'s bare levels, and so the dipole, are those of its partly filled plane, and may be far from a real surface's. So may the line-up, where the crystals hardly bond.", "The Fermi level has reached r²SCAN's own conduction band, whose carriers hold it back, so the barriers are less sure. The edges are read just behind the relaxed atoms.", "A negative barrier's size isn't reliable, since the edges were corrected after the charge had settled, and the k-mesh misses the band's extremum. It means that there is little or no barrier, and that the other is about the gap.", "The joined cell has rearranged, moving an atom of Zn in Zn₂SnO₄ by 1.5 Å, and another search could end elsewhere.", "Alone, the slab of Zn₂SnO₄ has rearranged, moving an atom of Zn by 1.8 Å. Its bare levels are that slab's, and the work is measured against it."]}, "run_times": ["structure search with the learned potential PET-MAD and D3 (180 atoms): 327 s on 16 vCPUs (Intel Xeon).", "r²SCAN+rVV10 potentials and edges of a bulk crystal in our DFT code (14 atoms): 10 s on 16 vCPUs (AMD EPYC).", "HSE06 band edges of a bulk crystal in our DFT code (14 atoms): 15 s on 16 vCPUs (AMD EPYC).", "r²SCAN+rVV10 relaxation of a slab in our DFT code, 3 runs (40 to 180 atoms): 178 to 1,513 s each on 16 vCPUs (Intel Xeon).", "r²SCAN+rVV10 single point of a slab in our DFT code (180 atoms): 359 s on 60 vCPUs (Intel Xeon).", "r²SCAN+rVV10 single point of a slab in our DFT code, 2 runs (40 to 140 atoms): 94 to 269 s each on 16 vCPUs (AMD EPYC, Intel Xeon)."]}